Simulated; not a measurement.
{"reaction": "Al(N(CH3)2)3 + N2H4 → Al(N(CH3)2)2(NH2NH) + HN(CH3)2", "what": "Protolysis in the gas: the NH2NH of N2H4 takes the place of N(CH3)2 on Al, and that leaves with its H.", "about": "One reaction of two uncharged molecules in the gas. The first is a precursor for atomic layer or chemical vapour deposition, a fragment of one or the product of its earlier exchanges, and the other a co-reactant, etchant, by-product or radical that it may meet. Such reactions run where doses overlap, and are only analogues of those on a surface. The reaction was listed by rule, so the same pair may react faster in another way, and its molecules may never have been made. Each is taken as a monomer, though some, such as BH3 and many of Al's, dimerise. Formulas show which atoms are joined, and no multiple bonds.", "method": {"program": "PySCF 2.15.1, in Gaussian basis sets with density fitting. Elements beyond Kr have scalar-relativistic core potentials, and lighter ones no relativity.", "search": "The learned potential OrbMol-v2 searched each molecule's shapes, conformers and spins. It sought the path from random guesses with the bonds half made, and by drawing the free molecules together, and followed each saddle down on both sides. Isomers of one complex are taken to interconvert freely.", "structures": "The lowest few forms of each molecule and the lowest path's saddles were relaxed in ωB97X-D3(BJ), in def2-TZVP with def2-SVP on C and H. So were that path's intermediates, and the reactants' complex and the deepest one where the potential binds them by over 34 kJ/mol, in one whole spin. That functional also gave the harmonic vibrations (by finite differences), the dipoles, the Mayer bond orders and the Hirshfeld charges, whose free atoms are spherical, spin-restricted Hartree–Fock ones.", "energies": "Single points on those structures in def2-TZVPD, with no counterpoise correction. ωB97M-V is the main method, and each molecule has the spin that is lowest in it. Open shells are unrestricted, and so is a singlet saddle, pair's complex or molecule with a partly filled d shell, where ωB97X-D3(BJ) finds that lower. Those states were tested for stability only in that functional, from which the others start. The d⁰ molecules of Cr, Ru and Os were tested too, unless a doubt says otherwise, but are taken as open shells only where all four functionals prefer that by 8 kJ/mol or more, since exact exchange favours it. Other singlet molecules are restricted and untested. r²SCAN has no exact exchange, and usually puts barriers too low. Spin–orbit coupling is left out, but for the levels of free O, OH and halogen atoms, which are from separate first-order PBE0 runs in our DFT code.", "thermal_terms": "Ideal gases at 1 bar, of rigid rotors with unscaled harmonic vibrations, each in one conformer. The entropy of modes under about 100 cm⁻¹ is damped by Grimme's formula. All the methods share these terms.", "rates": "Transition-state theory from the free reactants over each saddle, with Eckart's tunnelling. That is in series with their meeting, as hard spheres 5 Å across, and with the products' parting, by detailed balance with such a meeting (or for a single product, with its falling apart at kT/h). They're forward rates, in the limit of high pressure, with any complex in a steady state. An error of 10 kJ/mol changes one eightfold at 300 °C. The shared entropies' error can be tenfold too, and isn't in the spread."}, "known_errors": ["Against measurements on small molecules, ωB97M-V missed three of our five marks. Its reaction enthalpies are off by 7 kJ/mol on average (8%) in 27 cases with no transition metal, which passed, and by 20 (24%) in 14 with one, which missed. Its 16 rates of abstraction are off threefold on average, which passed. Its 12 other rates are off twentyfold, and their changes between like cases by 106%, which missed. The worst are its only two of transition metals: Ti(NMe2)4 with NH3 is ten million times too slow, for no known reason, and Fe(CO)4 with H2, which changes spin, 20,000 times too fast. Its 20 activation energies are off by 7 kJ/mol (42%), which missed. In that order CCSD(T), which lacks that Ti case, is off by 6%, 16%, elevenfold, eightfold and 21%. Four more cases have no calculated rate. Nearly all the rates are of silanes and germanes, and none is of Mo, W, Ru, Rh or Ir, nor of an exchange between centres, a silylation, an addition to an oxo or a transfer of O.", "In 47 random cases with a rate, most of them small, a separate search from other random starts gave one over ten times higher in 1 (2%), by 300,000 times, and over ten times lower in 2.", "DFT refines only the potential's lowest saddle for a stage, unless that fails. "], "molecules": {"Al(N(CH3)2)3": {"spin": "singlet", "reacting_bonds": ["Al–N 1.78 Å, order 1.11"], "charges_e": ["Al +0.58"], "dipole_D": 0.0, "symmetry_number": 6}, "N2H4": {"spin": "singlet", "reacting_bonds": ["H–N 1.02 Å, order 0.99"], "dipole_D": 2.04, "symmetry_number": 2}, "Al(N(CH3)2)2(NH2NH)": {"spin": "singlet", "reacting_bonds": ["Al–N 1.81 Å, order 0.89; summed over that group's 2 donor atoms, 1.36"], "charges_e": ["Al +0.54"], "dipole_D": 2.79, "symmetry_number": 1}, "HN(CH3)2": {"spin": "singlet", "reacting_bonds": ["H–N 1.01 Å, order 0.98"], "dipole_D": 1.07, "symmetry_number": 1}}, "reaction_enthalpy_at_298_K_kJ_mol": {"ωB97M-V": 2.5, "PW6B95-D3(BJ)": 1.4, "PBE0-D3(BJ)": 2.8, "r²SCAN-D4": -0.7, "range": "3.5 kJ/mol, of values near zero", "signs": "too near zero to tell"}, "of_which_zero_point_kJ_mol": -1.4, "reaction_entropy_at_298_K_J_mol_K": 22.0, "ωB97M-V_reaction_free_energy_at_1_bar_kJ_mol": {"100 °C": -5.9, "200 °C": -8.3, "300 °C": -10.7, "400 °C": -13.3}, "paths": [{"whole_spin": "singlet", "tries": 208, "path": "The lowest found. A lower one may exist.", "stages": [{"saddle_between": "the reactants' complex and the products' complex, by descents on the potential, whose saddle is like this one", "imaginary_mode_cm-1": "1394i", "enthalpy_over_the_free_reactants_at_298_K_kJ_mol": {"ωB97M-V": -24.4, "PW6B95-D3(BJ)": -20.4, "PBE0-D3(BJ)": -35.9, "r²SCAN-D4": -38.6, "range": "18.2 kJ/mol, 61% of their mean size", "signs": "agree"}, "of_which_zero_point_kJ_mol": -5.7, "entropy_at_298_K_J_mol_K": -160.4, "parting": ["Al–N 1.94 Å, order 0.71", "H–N 1.28 Å, order 0.45"], "forming": ["Al–N 1.97 Å, order 0.71; summed over that group's 2 donor atoms, 0.74", "H–N 1.35 Å, order 0.39"], "charge_on_the_first_reactants_atoms_e": -0.06, "structure_Å": "Al 0.00 0.00 0.00; C -0.64 -0.56 2.78; H -0.54 0.41 3.31; H -1.27 -1.21 3.42; H 0.36 -1.00 2.71; N -1.22 -0.39 1.46; C -2.58 0.15 1.53; H -3.23 -0.50 2.15; H -3.02 0.20 0.52; H -2.60 1.16 1.98; C 2.69 0.72 0.58; H 3.59 0.57 -0.07; H 2.25 1.69 0.31; H 3.06 0.79 1.62; N 1.72 -0.34 0.41; C 2.26 -1.63 0.75; H 1.50 -2.42 0.65; H 2.63 -1.67 1.80; H 3.12 -1.91 0.11; C -1.36 2.40 -0.96; H -2.00 2.35 -1.86; H -2.00 2.21 -0.09; H -0.99 3.44 -0.88; N -0.27 1.45 -1.02; C 0.63 1.73 -2.12; H 0.12 1.68 -3.10; H 1.09 2.74 -2.05; H 1.46 1.00 -2.14; N -0.79 -1.71 -0.59; H -0.24 -2.52 -0.85; H -1.17 -1.45 0.61; N -1.93 -1.50 -1.43; H -1.63 -1.20 -2.35; H -2.46 -2.36 -1.53"}], "lowest_complexes_found": [{"what": "the products' complex", "enthalpy_over_the_free_reactants_at_298_K_kJ_mol": {"ωB97M-V": -115.7, "PW6B95-D3(BJ)": -111.1, "PBE0-D3(BJ)": -115.3, "r²SCAN-D4": -116.1, "range": "5.0 kJ/mol, 4% of their mean size", "signs": "agree"}, "entropy_at_298_K_J_mol_K": -163.5, "parting": ["Al–N 2.03 Å, order 0.56", "H–N 2.47 Å, order 0.00"], "forming": ["Al–N 1.83 Å, order 1.01; summed over that group's 2 donor atoms, 1.05", "H–N 1.03 Å, order 0.90"], "charge_on_the_first_reactants_atoms_e": 0.08}, {"what": "the reactants' complex", "enthalpy_over_the_free_reactants_at_298_K_kJ_mol": {"ωB97M-V": -95.4, "PW6B95-D3(BJ)": -90.9, "PBE0-D3(BJ)": -98.1, "r²SCAN-D4": -98.0, "range": "7.2 kJ/mol, 8% of their mean size", "signs": "agree"}, "entropy_at_298_K_J_mol_K": -149.9, "parting": ["Al–N 1.82 Å, order 0.99", "H–N 1.02 Å, order 0.97"], "forming": ["Al–N 2.07 Å, order 0.57; summed over that group's 2 donor atoms, 0.62", "H–N 2.21 Å, order 0.03"], "charge_on_the_first_reactants_atoms_e": -0.26}]}], "rates": {"°C": [100, 200, 300, 400], "log10_rate_constant_cm3_per_molecule_and_s": {"ωB97M-V": [-11.4, -12.0, -12.3, -12.5], "PW6B95-D3(BJ)": [-12.0, -12.4, -12.7, -12.8], "PBE0-D3(BJ)": [-10.0, -10.7, -11.3, -11.6], "r²SCAN-D4": [-9.7, -10.5, -11.0, -11.4], "range": [2.3, 1.9, 1.7, 1.4]}, "ωB97M-V_log10_chance_per_collision": [-2.1, -2.7, -3.0, -3.3], "ωB97M-V_limited_at_300_°C_by": "a saddle", "ωB97M-V_tunnelling_factor_at_the_highest_saddle": [1.0, 1.0, 1.0, 1.0]}, "doubts": ["Some of these results are doubtful; see the notes after them."], "notes_on_the_results": {"doubts": ["DFT didn't confirm the potential's lowest saddle for a stage of the singlet path, so the one given is from its next, which was up to 39 kJ/mol higher.", "Its highest saddle lies below the free reactants in electronic energy, where transition-state theory overstates the rate. No barrier was sought on the way into the complex before it."]}, "run_times": ["search over shapes, conformers and spins, with the learned potential OrbMol-v2 (28 atoms): 123 s on 16 vCPUs (AMD EPYC).", "ωB97X-D3(BJ) relaxations and vibrations, and single points in four functionals, in PySCF (28 atoms): 1,302 s on 16 vCPUs (AMD EPYC).", "search over shapes, conformers and spins, with the learned potential OrbMol-v2, 3 runs (6 to 24 atoms): 16 to 109 s each on 4 vCPUs (AMD EPYC).", "ωB97X-D3(BJ) relaxations and vibrations, and single points in four functionals, in PySCF, 2 runs (6 to 10 atoms): 35 to 95 s each on 4 vCPUs (AMD EPYC).", "ωB97X-D3(BJ) relaxations and vibrations, and single points in four functionals, in PySCF (24 atoms): 1,727 s on 8 vCPUs (AMD EPYC).", "search for a reaction's path, with the learned potential OrbMol-v2, 2 runs (34 atoms): 1,927 to 2,083 s each on 16 vCPUs (AMD EPYC).", "ωB97X-D3(BJ) saddle search and vibrations, and single points in four functionals, in PySCF (34 atoms): 24,364 s on 16 vCPUs (AMD EPYC).", "ωB97X-D3(BJ) relaxation of a complex, its vibrations, and single points in four functionals, in PySCF, 2 runs (34 atoms): 3,310 to 3,808 s each on 16 vCPUs (AMD EPYC, Intel Xeon)."]}